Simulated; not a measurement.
{"series": "Wet etching by HF₂⁻, with 3 further water molecules: GeH–SiH₃, with SiH₃ or GeH₃ on the centre", "what_changes": "the number of GeH₃ groups on the centre", "about": "These values are gathered from the members' own records, and the series may have further members that aren't given here. A pair of members is compared in the methods that have both. The methods disagree on it if two put it in opposite orders, each by more than any stated margin, and it's otherwise too close to tell if one is within that margin. Signs are counted likewise. A percentage is null where the mean size is within the margin. Agreement between methods doesn't show that they're right.", "quantities": [{"quantity": "the free-energy barrier at 25 °C, in kJ/mol, as the largest rise from the separate reactants, their complex or an intermediate", "methods_and_checks": ["Each cluster is a free molecule, whose name gives the bond that breaks after a dash, or as atoms 1 and 2 of its SMILES, and one step's rate isn't a film's etch rate. The functionals' values are def2-TZVPD single points by PySCF 2.15.1, in SMD water unless another continuum is named, on B3LYP-D4's structures, which a learned potential proposed, and with B3LYP-D4's vibrations. Any CCSD(T) is Psi4 1.11's DLPNO, with MP2's correction to the basis limit and ωB97M-V's solvation. The separate reactants are the cluster alone, and the etchant with its waters, each at 1 mol/L but for water, which is pure. Every method's barrier is along the path whose top is the lowest found by ωB97M-V, though it may start from a minimum beside that path, and every method's highest free energy is on that same path, which needn't be the lowest by the other methods. These calculations missed their check against measurements. ωB97M-V's barriers are 13 kJ/mol (17%) off on average for molecules in water, and order 49 of 53 clearly different pairs rightly, but its differences are about as far off as the measured ones are large. Against films' etch rates it's 27 kJ/mol (30%) off for Si, Ge and their compounds, and 44 (54%) too low for metals' oxides. It orders only 24 of 35 clear pairs of films rightly, and wrongly makes nitride faster than silica in dilute HF, and Ge slower than Si in H₂O₂."], "members": [{"member": "GeH(SiH₃)₂–SiH₃", "note": "Direct.", "ωB97M-V": 177.1, "PBE0-D3(BJ)": 181.5, "r²SCAN-D4": 171.8, "LC-ωPBE-D3(BJ)": 192.8, "ωB97M-V in C-PCM": 178.2}, {"member": "GeH(GeH₃)(SiH₃)–SiH₃", "note": "Direct.", "ωB97M-V": 177.2, "PBE0-D3(BJ)": 186.0, "r²SCAN-D4": 174.2, "LC-ωPBE-D3(BJ)": 193.1, "ωB97M-V in C-PCM": 182.2}, {"member": "GeH(GeH₃)₂–SiH₃", "note": "Direct.", "ωB97M-V": 187.8, "PBE0-D3(BJ)": 190.2, "r²SCAN-D4": 187.1, "LC-ωPBE-D3(BJ)": 204.6, "ωB97M-V in C-PCM": 186.3}], "agreement": {"margin": 4.0, "all methods": {"on_each_member's_sign": {"agree": 3, "disagree": 0}, "on_each_pair's_order": {"agree": 2, "disagree": 0, "too_close_to_tell": 1}}, "PBE0-D3(BJ) against ωB97M-V": {"on_each_member's_sign": {"agree": 3, "disagree": 0}, "on_each_pair's_order": {"agree": 2, "disagree": 0, "too_close_to_tell": 1}, "mean_difference": 5.2, "mean_absolute_difference_as_percent_of_the_mean_size": 2.9, "mean_absolute_difference_in_changes_between_members_as_percent_of_their_mean_size": 59.8}, "r²SCAN-D4 against ωB97M-V": {"on_each_member's_sign": {"agree": 3, "disagree": 0}, "on_each_pair's_order": {"agree": 2, "disagree": 0, "too_close_to_tell": 1}, "mean_difference": -3.0, "mean_absolute_difference_as_percent_of_the_mean_size": 1.7, "mean_absolute_difference_in_changes_between_members_as_percent_of_their_mean_size": 43.0}, "LC-ωPBE-D3(BJ) against ωB97M-V": {"on_each_member's_sign": {"agree": 3, "disagree": 0}, "on_each_pair's_order": {"agree": 2, "disagree": 0, "too_close_to_tell": 1}, "mean_difference": 16.1, "mean_absolute_difference_as_percent_of_the_mean_size": 8.9, "mean_absolute_difference_in_changes_between_members_as_percent_of_their_mean_size": 10.3}, "ωB97M-V in C-PCM against ωB97M-V": {"on_each_member's_sign": {"agree": 3, "disagree": 0}, "on_each_pair's_order": {"agree": 2, "disagree": 0, "too_close_to_tell": 1}, "mean_difference": 1.53, "mean_absolute_difference_as_percent_of_the_mean_size": 1.4, "mean_absolute_difference_in_changes_between_members_as_percent_of_their_mean_size": 60.7}}}, {"quantity": "the path's highest free energy above the separate reactants at 25 °C, in kJ/mol", "methods_and_checks": ["Each cluster is a free molecule, whose name gives the bond that breaks after a dash, or as atoms 1 and 2 of its SMILES, and one step's rate isn't a film's etch rate. The functionals' values are def2-TZVPD single points by PySCF 2.15.1, in SMD water unless another continuum is named, on B3LYP-D4's structures, which a learned potential proposed, and with B3LYP-D4's vibrations. Any CCSD(T) is Psi4 1.11's DLPNO, with MP2's correction to the basis limit and ωB97M-V's solvation. The separate reactants are the cluster alone, and the etchant with its waters, each at 1 mol/L but for water, which is pure. Every method's barrier is along the path whose top is the lowest found by ωB97M-V, though it may start from a minimum beside that path, and every method's highest free energy is on that same path, which needn't be the lowest by the other methods. These calculations missed their check against measurements. ωB97M-V's barriers are 13 kJ/mol (17%) off on average for molecules in water, and order 49 of 53 clearly different pairs rightly, but its differences are about as far off as the measured ones are large. Against films' etch rates it's 27 kJ/mol (30%) off for Si, Ge and their compounds, and 44 (54%) too low for metals' oxides. It orders only 24 of 35 clear pairs of films rightly, and wrongly makes nitride faster than silica in dilute HF, and Ge slower than Si in H₂O₂."], "members": [{"member": "GeH(SiH₃)₂–SiH₃", "ωB97M-V": 177.1, "PBE0-D3(BJ)": 181.5, "r²SCAN-D4": 171.8, "LC-ωPBE-D3(BJ)": 192.8, "ωB97M-V in C-PCM": 178.2}, {"member": "GeH(GeH₃)(SiH₃)–SiH₃", "ωB97M-V": 177.2, "PBE0-D3(BJ)": 186.0, "r²SCAN-D4": 174.2, "LC-ωPBE-D3(BJ)": 193.1, "ωB97M-V in C-PCM": 182.2}, {"member": "GeH(GeH₃)₂–SiH₃", "ωB97M-V": 187.8, "PBE0-D3(BJ)": 190.2, "r²SCAN-D4": 187.1, "LC-ωPBE-D3(BJ)": 204.6, "ωB97M-V in C-PCM": 186.3}], "agreement": {"margin": 4.0, "all methods": {"on_each_member's_sign": {"agree": 3, "disagree": 0}, "on_each_pair's_order": {"agree": 2, "disagree": 0, "too_close_to_tell": 1}}, "PBE0-D3(BJ) against ωB97M-V": {"on_each_member's_sign": {"agree": 3, "disagree": 0}, "on_each_pair's_order": {"agree": 2, "disagree": 0, "too_close_to_tell": 1}, "mean_difference": 5.2, "mean_absolute_difference_as_percent_of_the_mean_size": 2.9, "mean_absolute_difference_in_changes_between_members_as_percent_of_their_mean_size": 59.8}, "r²SCAN-D4 against ωB97M-V": {"on_each_member's_sign": {"agree": 3, "disagree": 0}, "on_each_pair's_order": {"agree": 2, "disagree": 0, "too_close_to_tell": 1}, "mean_difference": -3.0, "mean_absolute_difference_as_percent_of_the_mean_size": 1.7, "mean_absolute_difference_in_changes_between_members_as_percent_of_their_mean_size": 43.0}, "LC-ωPBE-D3(BJ) against ωB97M-V": {"on_each_member's_sign": {"agree": 3, "disagree": 0}, "on_each_pair's_order": {"agree": 2, "disagree": 0, "too_close_to_tell": 1}, "mean_difference": 16.1, "mean_absolute_difference_as_percent_of_the_mean_size": 8.9, "mean_absolute_difference_in_changes_between_members_as_percent_of_their_mean_size": 10.3}, "ωB97M-V in C-PCM against ωB97M-V": {"on_each_member's_sign": {"agree": 3, "disagree": 0}, "on_each_pair's_order": {"agree": 2, "disagree": 0, "too_close_to_tell": 1}, "mean_difference": 1.53, "mean_absolute_difference_as_percent_of_the_mean_size": 1.4, "mean_absolute_difference_in_changes_between_members_as_percent_of_their_mean_size": 60.7}}}]}